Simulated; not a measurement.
{"material": "amorphous Si₈₄Al₁₀Sc₆ oxynitride with 9% N", "family": "silicate, aluminate and oxynitride glasses", "design": {"Al": 10, "Mg": 0, "Sr": 0, "La": 0, "Y": 0, "Sc": 6, "Ta": 0, "Ti": 0, "nitrogen": 9}, "nominal_atomic_percent": {"Si": 29.61, "Al": 3.52, "Sc": 2.12, "O": 58.93, "N": 5.83}, "method": "One small cell of this glass, which a learned potential quenched from the melt. r²SCAN in the DFT code relaxed the atoms without spin, in a cell whose volume the potential had set, and HSE06 was run on the result. A gap lies between a cell's highest filled and lowest empty levels at Γ, so tail and defect states count. The formation energy is from the elements' crystals and O₂ and N₂ molecules, with no correction. The quench is many orders of magnitude faster than any real melt's, and the glass has no hydrogen or pores, so a deposited film may be denser or lighter. This composition may crystallise, unmix or lose nitrogen when it is really melted.", "check_against_measurements": "None of these values has been checked against measurements.", "atoms_in_the_cell": {"Al": 3, "N": 4, "O": 48, "Sc": 1, "Si": 24}, "shows_crystalline_order": false, "formation_energy_ev_per_atom": -2.76, "r2scan_gap_ev": 4.119, "hse06_gap_ev": 5.34, "relaxation": {"converged": true, "steps": 7, "energy_change_ev": -0.088, "largest_force_left_ev_per_angstrom": 0.036}, "structure_from_the_learned_potential": {"cubic_cell_side_angstrom": 10.403, "positions_angstrom": {"Al": [[3.657, 5.037, 5.485], [9.712, 1.553, 7.293], [2.279, 0.689, 6.571]], "N": [[4.728, 0.687, 0.027], [9.281, 1.231, 9.05], [6.544, 1.992, 9.475], [4.981, 5.135, 6.73]], "O": [[6.681, 7.026, 7.795], [3.504, 6.375, 4.233], [1.928, 4.5, 8.646], [6.529, 3.145, 5.346], [9.251, 6.588, 8.025], [5.947, 2.276, 1.843], [5.156, 5.788, 9.536], [7.769, 1.609, 3.666], [4.435, 3.59, 0.271], [0.088, 3.101, 7.261], [4.881, 5.721, 1.901], [3.168, 9.156, 9.485], [2.878, 1.411, 5.128], [8.309, 7.375, 5.657], [8.297, 5.526, 1.528], [2.317, 1.936, 7.796], [7.486, 9.849, 9.811], [9.814, 3.53, 2.148], [3.059, 9.634, 6.897], [2.818, 5.684, 0.392], [5.404, 9.821, 8.184], [8.235, 1.453, 1.082], [1.083, 6.973, 9.224], [6.557, 10.132, 2.384], [4.138, 7.46, 7.761], [5.52, 7.863, 3.417], [10.043, 9.965, 0.784], [0.5, 0.398, 6.108], [8.415, 1.544, 6.198], [2.266, 3.986, 6.105], [8.809, 7.628, 2.957], [2.251, 0.075, 1.186], [8.857, 9.747, 4.609], [0.647, 0.085, 3.28], [6.859, 7.78, 1.23], [1.251, 8.22, 2.095], [3.769, 3.795, 4.221], [0.318, 8.305, 4.776], [1.17, 2.95, 3.89], [0.306, 5.045, 0.31], [8.575, 3.698, 10.144], [9.088, 3.615, 4.636], [6.016, 5.488, 4.33], [9.833, 9.051, 8.737], [0.427, 5.476, 3.73], [4.4, 8.859, 1.378], [7.691, 5.069, 6.499], [9.228, 7.447, 0.201]], "Sc": [[1.541, 7.028, 3.568]], "Si": [[9.026, 8.12, 4.462], [1.622, 3.367, 7.555], [7.14, 1.246, 2.263], [7.969, 2.473, 4.994], [6.309, 4.679, 5.742], [0.057, 10.034, 4.711], [8.299, 7.128, 1.47], [4.985, 6.33, 3.405], [8.01, 6.544, 7.024], [4.368, 5.211, 0.434], [10.307, 3.94, 3.64], [9.96, 7.498, 9.153], [1.542, 5.543, 9.828], [8.181, 2.147, 9.971], [2.546, 2.898, 4.698], [5.228, 6.288, 7.979], [5.85, 8.725, 2.078], [9.358, 4.452, 0.927], [6.11, 0.28, 9.373], [9.165, 10.114, 9.786], [3.948, 9.032, 8.066], [0.907, 9.776, 1.793], [3.58, 9.92, 0.445], [5.329, 2.26, 0.325]]}}, "structure_relaxed_by_dft": {"cubic_cell_side_angstrom": 10.403, "positions_angstrom": {"Al": [[3.654, 5.018, 5.473], [9.704, 1.612, 7.29], [2.307, 0.698, 6.563]], "N": [[4.734, 0.687, 0.032], [9.29, 1.233, 9.039], [6.548, 1.982, 9.471], [4.984, 5.143, 6.717]], "O": [[6.68, 7.016, 7.819], [3.498, 6.39, 4.245], [1.941, 4.52, 8.638], [6.519, 3.161, 5.312], [9.253, 6.559, 8.059], [5.972, 2.29, 1.83], [5.145, 5.793, 9.547], [7.785, 1.612, 3.645], [4.423, 3.59, 0.276], [0.069, 3.162, 7.254], [4.859, 5.739, 1.905], [3.166, 9.158, 9.493], [2.926, 1.42, 5.13], [8.322, 7.395, 5.698], [8.315, 5.509, 1.566], [2.274, 1.929, 7.795], [7.479, 9.845, 9.807], [9.832, 3.497, 2.134], [3.039, 9.613, 6.898], [2.811, 5.688, 0.396], [5.395, 9.814, 8.194], [8.25, 1.433, 1.065], [1.085, 6.988, 9.244], [6.571, 10.13, 2.365], [4.123, 7.451, 7.772], [5.517, 7.869, 3.423], [10.039, 9.944, 0.774], [0.518, 0.419, 6.073], [8.398, 1.59, 6.205], [2.291, 3.971, 6.104], [8.797, 7.619, 2.991], [2.247, 0.063, 1.185], [8.864, 9.741, 4.635], [0.633, 0.078, 3.267], [6.859, 7.766, 1.239], [1.252, 8.211, 2.089], [3.748, 3.81, 4.183], [0.328, 8.298, 4.76], [1.154, 2.918, 3.929], [0.292, 5.049, 0.296], [8.563, 3.696, 10.149], [9.087, 3.628, 4.621], [6.022, 5.503, 4.319], [9.814, 9.036, 8.739], [0.458, 5.446, 3.691], [4.405, 8.853, 1.37], [7.696, 5.072, 6.486], [9.238, 7.444, 0.235]], "Sc": [[1.546, 7.017, 3.551]], "Si": [[9.028, 8.13, 4.493], [1.613, 3.376, 7.547], [7.149, 1.247, 2.246], [7.96, 2.491, 4.976], [6.314, 4.693, 5.73], [0.065, 10.035, 4.706], [8.302, 7.114, 1.503], [4.979, 6.338, 3.413], [8.011, 6.541, 7.048], [4.358, 5.206, 0.438], [10.315, 3.914, 3.623], [9.953, 7.491, 9.182], [1.539, 5.544, 9.823], [8.185, 2.143, 9.964], [2.56, 2.886, 4.689], [5.222, 6.288, 7.985], [5.849, 8.724, 2.08], [9.355, 4.436, 0.93], [6.101, 0.285, 9.375], [9.149, 10.118, 9.781], [3.941, 9.033, 8.07], [0.902, 9.766, 1.782], [3.584, 9.925, 0.447], [5.336, 2.259, 0.324]]}}, "run_times": ["a learned potential's quench at 7 K/ps in LAMMPS, 4 melts to a run, 4 runs (400 atoms): 5,335 to 5,627 s each on 4 vCPUs (AMD EPYC).", "a learned potential's quench of 6 small cells in LAMMPS (82 atoms): 300 s on 4 vCPUs (AMD EPYC).", "r²SCAN relaxation, 6 runs (80 to 82 atoms): 27 to 98 s each on 16 vCPUs (AMD EPYC, Intel Xeon).", "r²SCAN single point, 6 runs (80 to 82 atoms): 5 to 24 s each on 16 vCPUs (AMD EPYC, Intel Xeon).", "HSE06 single point, 6 runs (80 to 82 atoms): 15 to 25 s each on 16 vCPUs (AMD EPYC, Intel Xeon)."]}